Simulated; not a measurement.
{"step": "CHCCH* → CHC* + CH*", "face": "W(110)", "method": "r²SCAN+rVV10 single points in two plane-wave PAW programs, our DFT code and VASP 6.6.1 (at 600 eV, mostly on its GW or hard potentials, with real-space projectors and from a rough start in RPBE), on a saddle and the minima on its two sides, as rev-vdW-DF2 made them from a learned potential's path. They share the slab of 64 atoms, the k-mesh and the smearing. Both values are without spin, so that they can be compared. rev-vdW-DF2 found no moment at the saddle, though r²SCAN may have a lower, magnetic state. The minima needn't be the lowest states of the reactants and products, and a star marks what is adsorbed. This tests the programs, and says nothing of the functional's own error.", "bonded": {"before": "C to 3 W (×3)", "top": "C to 3 W (×3)", "after": "C to 3 W (×3)"}, "top_above_the_minimum_before_it_eV": {"our DFT code": 0.36, "VASP": 0.358, "difference": "0.002 eV, 0.6% of their mean size"}, "top_above_the_minimum_after_it_eV": {"our DFT code": 1.042, "VASP": 1.042, "difference": "0.000 eV, 0.0% of their mean size"}, "run_times": ["r²SCAN+rVV10 single point on a slab in our DFT code, with a search for lower electronic states, 3 runs (69 atoms): 128 to 178 s each on 16 vCPUs (AMD EPYC, Intel Xeon)."]}